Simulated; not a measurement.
{"material": "Pm-3m ScF₃(110) on P4₂/mnm ZnF₂(100)", "family": "junctions of semiconductors and insulators", "design": {"substrate": "ZnF2", "film": "ScF3", "fit": 1}, "method": "One abrupt interface between two stoichiometric slabs in vacuum, at 0 K, with the film strained to the substrate. Indices are on the axes of each space group's standard setting. Each crystal was relaxed beforehand in r²SCAN+rVV10 in VASP. The learned potential PET-MAD ranked its faces and endings, and with D3 chose the arrangement, and but for magnetic metals and some other magnets set the film's thinning and inner displacements and each slab's far face, which DFT holds as they are. r²SCAN+rVV10 in our DFT code (PAW, 480 eV, dipole correction) relaxed up to 6 Å on each side of the interface, and the same atoms of each slab alone, for up to three pairs of endings. The values are those of the pair with the highest work of separation less the cost of its two cuts, which is the potential's less what the bare slabs gain in DFT. Band edges are those of the unstrained bulk crystals in HSE06, plus any spin–orbit shift from r²SCAN in VASP, lined up by the atoms' potentials in each slab's middle, and followed to the interface along any field there.", "check_against_measurements": {"summary": "The valence offsets were compared with published measurements on 103 pairs, whatever face was measured, and the conduction offsets on 40, many of them derived from measured gaps. They were 0.91 and 0.93 eV off (root mean square). Half of the valence offsets were within 0.38 eV, but 19 missed by over 1 eV, and the worst by 3.9 eV. Sorted afterwards, those with a face that is said to be made neutral by a partly filled plane, or with a warning of a field, did no better than predicting no change, and those with a gap of over 6 eV were about 1.2 eV off. The work and the dipole are unchecked. About a fifth of the library was added after this comparison: most of its magnets, ordered alloys and semimetals, every crystal of over 24 atoms, and those with Pr, Nd or a noble gas.", "properties": {"valence offset": {"bar": "missed, with a mean error in a change of 0.92 eV, against a bar of 0.35 and 1.76 for predicting no change", "least_change_taken_as_resolved": "0.95 eV"}, "conduction offset": {"bar": "missed, with a mean error in a change of 0.70 eV, against a bar of 0.35 and 1.42 for predicting no change", "least_change_taken_as_resolved": "0.95 eV"}}}, "warnings": ["Nothing tests how far the two crystals would react in time, or whether this interface could be grown. Other faces, endings or oxygen contents can give very different values."], "caution": "Some of these results are doubtful; see the notes after them.", "substrate": {"formula": "ZnF2", "space_group": "P4_2/mnm", "lattice_lengths_A": [4.683, 4.683, 3.132], "face": "(100)", "cells_in_the_ending": 1, "outer_planes_before_relaxing": "F, Zn at 0.9 Å, F at 1.8 Å, F at 2.3 Å", "on_the_relaxed_bare_face": "each element's outermost atom lies at a depth of 0.0 Å for F and 1.0 Å for Zn", "hse06_gap_eV": 6.15, "r2scan_rvv10_gap_without_spin_orbit_coupling_eV": 4.2, "spin_orbit_coupling_included": true, "bare_ionisation_energy_eV": 10.45, "bare_electron_affinity_eV": 4.29}, "film": {"formula": "ScF3", "space_group": "Pm-3m", "lattice_lengths_A": [4.032, 4.032, 4.032], "face": "(110)", "cells_in_the_ending": 1, "outer_planes_before_relaxing": "F, ScF at 1.4 Å, F₂ at 2.9 Å (the cut goes through a plane of F₂, and leaves it partly filled, with F)", "on_the_relaxed_bare_face": "each element's outermost atom lies at a depth of 0.0 Å for F and 1.4 Å for Sc", "note": "The lattice lengths are the unstrained crystal's, and the bare levels the strained film's.", "hse06_gap_eV": 8.79, "r2scan_rvv10_gap_without_spin_orbit_coupling_eV": 6.98, "spin_orbit_coupling_included": false, "bare_ionisation_energy_eV": 12.1, "bare_electron_affinity_eV": 3.31}, "fit": "2 cells of ScF₃(110) on 3 of ZnF₂(100), with [1-10] along [01-1], in 44.0 Å² and 128 atoms; the film is strained by +0.6% and −4.9% in the plane and +1.4% along its normal", "values": {"valence_offset_eV": -0.85, "conduction_offset_eV": 1.79, "work_of_separation_J_per_m2": 1.13, "shortest_distance_across_A": 1.91, "interface_dipole_eV": 0.8, "alignment": "straddling (type I), with the lower conduction edge in ZnF₂ and the higher valence edge in ZnF₂"}, "standard_errors": {}, "definitions": {"valence_offset_eV": "The film's valence edge less the substrate's.", "conduction_offset_eV": "The film's conduction edge less the substrate's.", "work_of_separation_J_per_m2": "The energy to part the interface into two relaxed slabs, with the film still strained.", "shortest_distance_across_A": "The shortest distance between an atom of the substrate and one of the film.", "interface_dipole_eV": "How far joining raises the film's levels against the substrate's, from where a common vacuum level puts them."}, "search": ["the learned potential PET-MAD, with D3's dispersion, relaxed 32 placings, and has a work of separation of 1.08 J/m² for this one", "ZnF₂ ends, before relaxing and in one cell of its face, in F, Zn at 0.9 Å, F at 1.8 Å, F at 2.3 Å", "ScF₃ ends, before relaxing and in one cell of its face, in F, ScF at 1.4 Å, F₂ at 2.9 Å (the cut goes through a plane of F₂, and leaves it partly filled, with F)"], "other_endings": [], "bonding": "shortest distance across 1.91 Å (F–Zn, the film's atom first); contacts within 1.17 times their covalent radii and 0.7 Å of both atoms' shortest: F–Zn 4.5 per nm² at 1.91–1.97 Å, Sc–F 4.5 per nm² at 2.02–2.11 Å", "structure": {"cell_A": [[3.132, 4.683, 0.0], [-6.264, 4.683, 0.0], [0.0, 0.0, 53.76]], "symbols": "F Zn F F Zn F F Zn F F Zn F F Zn F F Zn F F Zn F F Zn F F Zn F F Zn F F Zn F F Zn F F Zn F F Zn F F Zn F F Zn F F Zn F F Zn F F Zn F F Zn F F Zn F F Zn F F Zn F F Zn F F Sc F F F Sc F F F Sc F F F Sc F F F Sc F F F Sc F F F Sc F F F Sc F F F Sc F F F Sc F F F Sc F F F Sc F F F Sc F F F Sc F F", "substrate_atoms": 72, "positions_from_the_learned_potential_A": [[-3.14, 6.41, 7.45], [-1.57, 6.99, 8.43], [-3.13, 8.05, 9.3], [-1.56, 5.66, 9.92], [-3.13, 4.69, 10.8], [-4.7, 3.75, 11.71], [-3.13, 6.09, 12.24], [-1.57, 7.02, 13.15], [-3.13, 7.95, 14.07], [-1.57, 5.61, 14.57], [-3.13, 4.68, 15.49], [-4.7, 3.76, 16.41], [-3.13, 6.1, 16.91], [-1.57, 7.02, 17.83], [-3.13, 7.95, 18.75], [-1.57, 5.61, 19.25], [-3.13, 4.68, 20.17], [-4.71, 3.75, 21.08], [-3.14, 6.08, 21.6], [-1.55, 6.98, 22.49], [-3.12, 7.85, 23.44], [-1.49, 5.53, 23.95], [-3.13, 4.73, 24.87], [-4.88, 4.36, 26.18], [-0.0, 1.72, 7.45], [-4.7, 6.99, 8.43], [-0.0, 3.37, 9.3], [-4.7, 5.66, 9.92], [0.0, 0.01, 10.8], [1.57, 3.75, 11.71], [-0.0, 1.41, 12.24], [-4.7, 7.02, 13.15], [0.0, 3.26, 14.07], [-4.7, 5.61, 14.57], [0.0, 0.0, 15.49], [1.57, 3.76, 16.41], [0.0, 1.42, 16.91], [-4.7, 7.02, 17.83], [0.0, 3.26, 18.75], [-4.7, 5.61, 19.25], [0.0, 0.0, 20.17], [1.57, 3.76, 21.11], [-0.03, 1.45, 21.59], [1.54, 2.32, 22.51], [0.03, 3.28, 23.49], [-4.76, 5.52, 23.88], [-3.14, 9.27, 24.81], [1.64, 3.93, 25.78], [-0.0, 6.41, 7.45], [-1.57, 2.31, 8.43], [-3.13, 3.37, 9.3], [1.57, 5.66, 9.92], [0.0, 4.69, 10.8], [-1.56, 3.75, 11.71], [-0.0, 6.09, 12.24], [-1.57, 2.34, 13.15], [-3.13, 3.26, 14.07], [1.57, 5.61, 14.57], [0.0, 4.68, 15.49], [-1.57, 3.76, 16.41], [-0.0, 6.1, 16.91], [-1.57, 2.34, 17.83], [-3.13, 3.26, 18.75], [1.57, 5.61, 19.25], [0.0, 4.68, 20.17], [-1.56, 3.79, 21.11], [0.03, 6.11, 21.6], [-1.57, 2.42, 22.54], [-3.19, 3.31, 23.42], [1.63, 5.71, 23.94], [0.12, 4.76, 24.87], [-2.21, 3.27, 25.86], [-3.69, 6.75, 46.31], [-4.39, 5.85, 44.86], [0.03, 1.95, 45.06], [-5.26, 4.57, 43.46], [-3.72, 6.96, 43.39], [-2.88, 8.17, 41.98], [1.78, 4.6, 41.98], [-3.67, 7.0, 40.54], [-5.24, 4.66, 40.54], [-4.46, 5.83, 39.09], [0.24, 2.31, 39.09], [-5.24, 4.66, 37.65], [-3.67, 7.0, 37.65], [-2.89, 8.17, 36.2], [1.81, 4.66, 36.2], [-3.67, 7.0, 34.76], [-5.24, 4.66, 34.76], [-4.46, 5.83, 33.31], [0.24, 2.31, 33.31], [-5.24, 4.66, 31.87], [-3.67, 7.0, 31.87], [-2.91, 8.18, 30.42], [1.85, 4.71, 30.7], [-3.89, 7.2, 28.95], [-5.42, 4.78, 29.0], [-4.41, 5.83, 27.61], [0.12, 2.12, 27.13], [-3.2, 6.27, 26.1], [-0.56, 4.41, 46.31], [-1.25, 3.51, 44.86], [-3.1, 4.3, 45.06], [-2.13, 2.23, 43.46], [-0.59, 4.62, 43.39], [0.25, 5.83, 41.98], [-1.36, 6.94, 41.98], [-0.54, 4.66, 40.54], [-2.11, 2.31, 40.54], [-1.33, 3.48, 39.09], [-2.89, 4.66, 39.09], [-2.11, 2.31, 37.65], [-0.54, 4.66, 37.65], [0.24, 5.83, 36.2], [-1.33, 7.0, 36.2], [-0.54, 4.66, 34.76], [-2.11, 2.31, 34.76], [-1.33, 3.48, 33.31], [-2.89, 4.66, 33.31], [-2.11, 2.31, 31.87], [-0.54, 4.66, 31.87], [0.25, 5.8, 30.42], [-1.36, 6.95, 30.24], [-0.34, 4.33, 29.19], [-2.03, 2.09, 28.89], [-1.31, 3.52, 27.65], [-2.91, 4.61, 28.21], [-0.57, 5.09, 26.63]], "relaxed_positions_A": [[-3.14, 6.41, 7.45], [-1.57, 6.99, 8.43], [-3.13, 8.05, 9.3], [-1.56, 5.66, 9.92], [-3.13, 4.69, 10.8], [-4.7, 3.75, 11.71], [-3.13, 6.09, 12.24], [-1.57, 7.02, 13.15], [-3.13, 7.95, 14.07], [-1.57, 5.61, 14.57], [-3.13, 4.68, 15.49], [-4.7, 3.76, 16.41], [-3.13, 6.1, 16.91], [-1.57, 7.02, 17.83], [-3.13, 7.95, 18.75], [-1.57, 5.61, 19.25], [-3.13, 4.68, 20.17], [-4.71, 3.74, 21.07], [-3.14, 6.08, 21.59], [-1.55, 6.98, 22.49], [-3.12, 7.85, 23.43], [-1.49, 5.53, 23.94], [-3.13, 4.73, 24.85], [-4.87, 4.35, 26.16], [-0.0, 1.72, 7.45], [-4.7, 6.99, 8.43], [-0.0, 3.37, 9.3], [-4.7, 5.66, 9.92], [0.0, 0.01, 10.8], [1.57, 3.75, 11.71], [-0.0, 1.41, 12.24], [-4.7, 7.02, 13.15], [0.0, 3.26, 14.07], [-4.7, 5.61, 14.57], [0.0, 0.0, 15.49], [1.57, 3.76, 16.41], [0.0, 1.42, 16.91], [-4.7, 7.02, 17.83], [0.0, 3.26, 18.75], [-4.7, 5.61, 19.25], [0.0, 0.0, 20.17], [1.57, 3.76, 21.1], [-0.03, 1.45, 21.57], [1.54, 2.32, 22.51], [0.03, 3.3, 23.47], [-4.77, 5.52, 23.87], [-3.14, 9.27, 24.81], [1.64, 3.94, 25.78], [-0.0, 6.41, 7.45], [-1.57, 2.31, 8.43], [-3.13, 3.37, 9.3], [1.57, 5.66, 9.92], [0.0, 4.69, 10.8], [-1.56, 3.75, 11.71], [-0.0, 6.09, 12.24], [-1.57, 2.34, 13.15], [-3.13, 3.26, 14.07], [1.57, 5.61, 14.57], [0.0, 4.68, 15.49], [-1.57, 3.76, 16.41], [0.0, 6.1, 16.91], [-1.57, 2.34, 17.83], [-3.13, 3.26, 18.75], [1.57, 5.61, 19.25], [0.0, 4.68, 20.17], [-1.56, 3.79, 21.1], [0.03, 6.11, 21.59], [-1.56, 2.42, 22.54], [-3.19, 3.32, 23.39], [1.64, 5.72, 23.95], [0.12, 4.76, 24.86], [-2.2, 3.27, 25.82], [-3.69, 6.75, 46.26], [-4.39, 5.85, 44.82], [0.03, 1.95, 45.02], [-5.26, 4.57, 43.41], [-3.72, 6.96, 43.35], [-2.88, 8.17, 41.93], [1.78, 4.6, 41.93], [-3.68, 6.99, 40.49], [-5.24, 4.65, 40.49], [-4.46, 5.82, 39.05], [0.24, 2.31, 39.05], [-5.24, 4.65, 37.6], [-3.68, 6.99, 37.6], [-2.89, 8.16, 36.16], [1.81, 4.65, 36.16], [-3.68, 6.99, 34.71], [-5.24, 4.65, 34.71], [-4.46, 5.82, 33.27], [0.24, 2.31, 33.27], [-5.24, 4.65, 31.82], [-3.68, 6.99, 31.82], [-2.91, 8.18, 30.39], [1.85, 4.72, 30.66], [-3.91, 7.21, 28.92], [-5.42, 4.77, 28.96], [-4.42, 5.83, 27.59], [0.11, 2.11, 27.09], [-3.21, 6.27, 26.07], [-0.56, 4.4, 46.26], [-1.26, 3.51, 44.82], [-3.1, 4.29, 45.02], [-2.13, 2.23, 43.41], [-0.59, 4.62, 43.35], [0.25, 5.83, 41.93], [-1.36, 6.94, 41.93], [-0.54, 4.65, 40.49], [-2.11, 2.31, 40.49], [-1.33, 3.48, 39.05], [-2.89, 4.65, 39.05], [-2.11, 2.31, 37.6], [-0.54, 4.65, 37.6], [0.24, 5.82, 36.16], [-1.33, 6.99, 36.16], [-0.54, 4.65, 34.71], [-2.11, 2.31, 34.71], [-1.33, 3.48, 33.27], [-2.89, 4.65, 33.27], [-2.11, 2.31, 31.82], [-0.54, 4.65, 31.82], [0.25, 5.8, 30.39], [-1.37, 6.94, 30.18], [-0.32, 4.31, 29.15], [-2.04, 2.08, 28.83], [-1.31, 3.51, 27.62], [-2.9, 4.62, 28.17], [-0.59, 5.1, 26.6]], "largest_force_eV_per_A": 0.077}, "notes_on_the_results": {"warnings": ["In the slab of ScF₃, the elements' potentials have shifted from the bulk's by amounts that differ by 0.32 eV, and their mean places its edges.", "ScF₃'s bare levels, and so the dipole, are those of its partly filled plane, and may be far from a real surface's. So may the line-up, where the crystals hardly bond.", "The crystals have begun to react or mix, and the values include that. These atoms have lost at least half of their shortest bonds to their own crystal, and are bonded to the other: 1 F of ZnF₂ (from Zn to Sc)."]}, "run_times": ["structure search with the learned potential PET-MAD and D3 (128 atoms): 385 s on 16 vCPUs (AMD EPYC).", "r²SCAN+rVV10 potentials and edges of a bulk crystal in our DFT code, 2 runs (4 to 6 atoms): 5 to 6 s each on 16 vCPUs (AMD EPYC).", "HSE06 band edges of a bulk crystal in our DFT code, 2 runs (4 to 6 atoms): 5 to 7 s each on 16 vCPUs (AMD EPYC).", "r²SCAN+rVV10 relaxation of a slab in our DFT code, 3 runs (56 to 128 atoms): 43 to 304 s each on 16 vCPUs (AMD EPYC, Intel Xeon).", "r²SCAN+rVV10 single point of a slab in our DFT code, 3 runs (56 to 128 atoms): 24 to 287 s each on 16 vCPUs (Intel Xeon)."]}